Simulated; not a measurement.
{"material": "Pm-3m VIr₃(110) on Pnma YCrO₃(100)", "family": "metals on semiconductors and insulators", "design": {"substrate": "YCrO3", "film": "VIr3", "fit": 1}, "method": "One abrupt interface between two stoichiometric slabs in vacuum, at 0 K, with the film strained to the substrate. Indices are on the axes of each space group's standard setting. Each crystal was relaxed beforehand in r²SCAN+rVV10 in VASP. The learned potential PET-MAD ranked its faces and endings, and with D3 chose the arrangement, and but for magnetic metals and some other magnets set the film's thinning and inner displacements and each slab's far face, which DFT holds as they are. r²SCAN+rVV10 in our DFT code (PAW, 480 eV, dipole correction) relaxed up to 6 Å on each side of the interface, and the same atoms of each slab alone, for up to three pairs of endings. The values are those of the pair with the highest work of separation less the cost of its two cuts, which is the potential's less what the bare slabs gain in DFT. Band edges are those of the unstrained bulk crystals in HSE06, plus any spin–orbit shift from r²SCAN in VASP, lined up by the atoms' potentials in each slab's middle, and followed to the interface along any field there.", "check_against_measurements": {"summary": "The barriers were compared with published measurements on 249 pairs, whatever face was measured and with a pair's two barriers related by its measured gap, and were 0.45 eV off for electrons and 0.53 for holes (root mean square), with the largest misses on wide gaps. Their differences between two substrates under one metal beat predicting none, though for electrons only narrowly without the gaps of over 5 eV, but those between two metals on one substrate didn't: they were 0.44 eV off against 0.38, though 70% of those measured at 0.2 eV or more had the right sign. The works were compared with those of 62 pairs, mostly from liquid drops on ceramics or glass and then raised by 28% (the median by which the solid metals' calculated surface energies exceed their liquids' measured surface tensions), and were 0.76 J/m² too high on average, most of all on nitrides, SiC and diamond, and their differences were worse than predicting none (1.04 against 0.54 J/m²). The dipole is unchecked. Where two metals' barriers were calculated to differ by 0.65 eV or more, the measured difference was typically a third of that, so a ranking of metals is the calculation's, and may not hold in real contacts. The 25 electron barriers that were calculated at 0.6 eV or less, with 1.5 eV or more for holes, were 0.5 eV too low on average. About a fifth of the library was added after this comparison: most of its magnets, ordered alloys and semimetals, every crystal of over 24 atoms, and those with Pr, Nd or a noble gas. Eleven electron barriers with those metals, seven of them Cr's, were then 0.77 eV off, or 0.43 without Cr on BN, which was 2.2 eV too low. Three more were stopped unfinished.", "properties": {"electron barrier": {"bar": "missed, with an error in a change of substrate of 0.63 eV, against a bar of 0.40 and 1.31 for predicting no change", "least_change_taken_as_resolved": "0.65 eV"}, "hole barrier": {"bar": "missed, with an error in a change of substrate of 0.80 eV, against a bar of 0.40 and 1.71 for predicting no change", "least_change_taken_as_resolved": "0.8 eV"}}, "failed": {"a barrier's change between two metals on one substrate": "an error of 0.44 eV, against a bar of 0.40 and 0.38 for predicting no change", "work of separation": "an error in a change of 1.04 J/m², against a bar of 0.45 and 0.54 for predicting no change"}}, "known_limit": "Against measurements of liquid metals on crystals with a gap, this method's works of separation did worse than predicting no change. They are those of ideal, clean faces, and can be many times the measured ones, above all on diamond, SiC and nitrides.", "warnings": ["HSE06 can miss a magnet's gap by over 1 eV. It makes those of iron(III)'s and chromium(III)'s oxides too wide, and those of manganese(II)'s compounds too narrow.", "Nothing tests how far the two crystals would react in time, or whether this interface could be grown. Other faces, endings or oxygen contents can give very different values."], "substrate": {"formula": "YCrO3", "space_group": "Pnma", "lattice_lengths_A": [5.527, 7.524, 5.227], "face": "(100)", "cells_in_the_ending": 1, "outer_planes_before_relaxing": "O₂, YO at 0.8 Å, Cr₂O at 1.2 Å, Y at 1.5 Å", "on_the_relaxed_bare_face": "each element's outermost atom lies at a depth of 0.0 Å for O, 0.7 Å for Y and 0.9 Å for Cr", "space_group_note": "The group is that without the spins. The cell was relaxed in a magnetic order of lower symmetry.", "hse06_gap_eV": 4.43, "r2scan_rvv10_gap_without_spin_orbit_coupling_eV": 2.53, "spin_orbit_coupling_included": false, "bare_ionisation_energy_eV": 6.51, "bare_electron_affinity_eV": 2.08}, "film": {"formula": "VIr3", "space_group": "Pm-3m", "lattice_lengths_A": [3.8, 3.8, 3.8], "face": "(110)", "cells_in_the_ending": 1, "outer_planes_before_relaxing": "VIr, Ir₂ at 1.3 Å, VIr at 2.7 Å", "on_the_relaxed_bare_face": "each element's outermost atom lies at a depth of 0.0 Å for Ir and 0.1 Å for V", "note": "The lattice lengths are the unstrained crystal's, and the bare levels the strained film's.", "bare_work_function_eV": 4.36}, "fit": "2 cells of VIr₃(110) on 1 of YCrO₃(100), with [1-10] along [001], in 39.3 Å² and 110 atoms; the film is strained by −1.0% and −2.7% in the plane and +0.8% along its normal", "values": {"electron_barrier_eV": 2.25, "hole_barrier_eV": 2.19, "work_of_separation_J_per_m2": 2.98, "shortest_distance_across_A": 1.8, "interface_dipole_eV": 0.04}, "standard_errors": {}, "definitions": {"electron_barrier_eV": "The substrate's conduction edge less the Fermi level.", "hole_barrier_eV": "The Fermi level less the substrate's valence edge.", "work_of_separation_J_per_m2": "The energy to part the interface into two relaxed slabs, with the film still strained.", "shortest_distance_across_A": "The shortest distance between an atom of the substrate and one of the film.", "interface_dipole_eV": "How far joining raises the film's levels against the substrate's, from where a common vacuum level puts them."}, "search": ["the learned potential PET-MAD, with D3's dispersion, relaxed 32 placings of 2 pairs of endings, and has a work of separation of 2.88 J/m² for this one", "YCrO₃ ends, before relaxing and in one cell of its face, in O₂, YO at 0.8 Å, Cr₂O at 1.2 Å, Y at 1.5 Å", "VIr₃ ends, before relaxing and in one cell of its face, in VIr, Ir₂ at 1.3 Å, VIr at 2.7 Å", "the potential has no spin, and was given Ga in place of Cr"], "other_endings": ["in the same DFT with VIr₃ ending in Ir₂, VIr at 1.3 Å, Ir₂ at 2.7 Å, which ranks 0.58 J/m² behind: electron barrier 2.58 eV, hole barrier 1.85 eV, dipole +0.16 eV and work of separation 2.40 J/m², with a bare work function of 4.82 eV for VIr₃ and Ir–O nearest across (its joined cell's furthest atom, of O, moved 0.37 Å)"], "bonding": "shortest distance across 1.80 Å (V–O, the film's atom first); contacts within 1.17 times their covalent radii and 0.7 Å of both atoms' shortest: V–O 5.1 per nm² at 1.80 Å, Ir–Cr 5.1 per nm² at 2.76–2.77 Å, Ir–Y 7.6 per nm² at 3.34–3.35 Å", "magnetism": ["bulk YCrO₃ is antiferromagnetic, with 2.8 µB on Cr, which came lowest from 4 collinear starts in VASP's r²SCAN before it was relaxed, by 7 meV for each magnetic atom; longer and non-collinear orders weren't tried, and the real crystal's may differ", "in our DFT code's spheres, which differ from VASP's, its magnetic atoms nearest the interface have 2.3 µB on Cr, against 2.2 µB on Cr at the bare face; inside the slab they have 2.3 µB on Cr", "YCrO₃'s cells are counted as magnetic ones, and its slab's moments needn't cancel", "YCrO₃'s edges leave out spin–orbit coupling", "with spins started as in the bulk, the joined cell has 0.0 µB, and its parts 0.0"], "moments_of_the_structures_atoms_bohr_magnetons": [-0.04, 0.04, -0.0, 0.0, 2.22, -2.22, -0.0, -0.0, -0.01, 0.01, -0.0, 0.0, 0.0, -0.0, -2.31, 2.31, 0.0, -0.0, 0.0, -0.0, -0.01, 0.01, 0.0, -0.0, 2.33, -2.33, 0.0, -0.0, -0.0, 0.0, 0.0, -0.0, 0.0, 0.0, -2.33, 2.33, -0.0, -0.0, 0.0, -0.0, -0.0, 0.0, 0.0, -0.0, 2.33, -2.33, 0.0, -0.0, -0.0, 0.0, 0.0, -0.0, -0.0, -0.0, -2.32, 2.32, 0.0, -0.0, 0.0, -0.0, -0.0, 0.0, -0.0, -0.0, 2.31, -2.31, -0.0, -0.0, 0.01, -0.01, -0.0, 0.0, -0.01, -0.0, -0.0, -0.0, 0.03, -0.0, 0.0, -0.0, -0.01, -0.01, -0.0, 0.0, 0.1, -0.01, -0.0, -0.0, 0.01, -0.13, 0.0, 0.0, 0.01, 0.0, -0.0, -0.0, -0.03, 0.0, 0.0, 0.0, 0.01, 0.01, 0.0, 0.0, -0.1, 0.01, -0.0, -0.0, -0.01, 0.13], "structure": {"cell_A": [[5.227, 0.0, 0.0], [0.0, 7.524, 0.0], [0.0, 0.0, 46.08]], "symbols": "O O Y O Cr Cr O Y O O O O Y O Cr Cr O Y O O O O Y O Cr Cr O Y O O O O Y O Cr Cr O Y O O O O Y O Cr Cr O Y O O O O Y O Cr Cr O Y O O O O Y O Cr Cr O Y O O Ir Ir V Ir Ir Ir V Ir Ir Ir V Ir Ir Ir V Ir Ir Ir V Ir Ir Ir V Ir Ir Ir V Ir Ir Ir V Ir Ir Ir V Ir Ir Ir V Ir", "substrate_atoms": 70, "positions_from_the_learned_potential_A": [[3.49, 3.61, 6.98], [3.49, 0.15, 6.98], [2.73, 5.64, 7.58], [0.54, 1.88, 7.59], [5.1, 0.13, 7.95], [5.1, 3.64, 7.95], [4.91, 5.64, 7.92], [2.65, 1.88, 8.1], [1.55, 4.16, 8.93], [1.55, 7.13, 8.93], [4.23, 3.37, 9.63], [4.23, 0.38, 9.64], [0.14, 5.64, 10.23], [2.04, 1.88, 10.4], [2.59, 0.02, 10.62], [2.59, 3.74, 10.62], [3.14, 5.64, 10.76], [5.13, 1.88, 11.04], [1.02, 4.18, 11.75], [1.02, 7.11, 11.75], [3.62, 3.35, 12.31], [3.62, 0.41, 12.31], [2.52, 5.64, 13.03], [0.56, 1.88, 13.21], [0.0, 0.0, 13.41], [0.0, 3.76, 13.41], [4.67, 5.64, 13.61], [2.71, 1.88, 13.79], [1.61, 4.17, 14.51], [1.61, 7.12, 14.51], [4.22, 3.35, 15.08], [4.22, 0.41, 15.08], [0.1, 5.64, 15.8], [2.06, 1.88, 15.98], [2.61, 0.0, 16.17], [2.61, 3.76, 16.17], [3.17, 5.64, 16.37], [5.13, 1.88, 16.55], [1.01, 4.17, 17.27], [1.01, 7.12, 17.27], [3.62, 3.35, 17.84], [3.62, 0.41, 17.84], [2.52, 5.64, 18.56], [0.56, 1.88, 18.74], [0.0, 0.0, 18.94], [0.0, 3.76, 18.94], [4.67, 5.64, 19.13], [2.71, 1.88, 19.31], [1.61, 4.17, 20.03], [1.61, 7.12, 20.03], [4.22, 3.35, 20.62], [4.22, 0.41, 20.62], [0.11, 5.64, 21.34], [2.07, 1.88, 21.53], [2.61, 0.01, 21.69], [2.61, 3.76, 21.69], [3.17, 5.64, 21.89], [5.14, 1.88, 22.1], [1.02, 4.16, 22.8], [1.02, 7.13, 22.8], [3.66, 3.35, 23.39], [3.66, 0.41, 23.39], [2.56, 5.65, 24.04], [0.52, 1.88, 24.32], [5.22, 7.49, 24.53], [5.22, 3.8, 24.52], [4.71, 5.64, 24.61], [2.71, 1.88, 24.82], [1.8, 3.99, 25.37], [1.8, 7.3, 25.37], [0.31, 1.88, 39.1], [2.85, 1.88, 39.1], [1.58, 0.0, 37.96], [4.19, 0.0, 37.81], [2.89, 1.89, 36.47], [0.27, 1.88, 36.47], [4.19, 0.0, 35.17], [1.58, 0.01, 35.12], [0.27, 1.89, 33.79], [2.89, 1.88, 33.79], [1.58, 0.0, 32.44], [4.19, 0.01, 32.44], [2.89, 1.89, 31.06], [0.27, 1.89, 31.07], [4.18, 0.02, 29.8], [1.58, 0.01, 29.75], [0.22, 1.88, 28.34], [2.83, 1.88, 28.17], [1.51, 7.46, 27.16], [4.21, 7.52, 27.04], [0.31, 5.65, 39.1], [2.85, 5.64, 39.1], [1.58, 3.77, 37.96], [4.19, 3.77, 37.81], [2.89, 5.65, 36.47], [0.27, 5.65, 36.47], [4.19, 3.76, 35.17], [1.58, 3.77, 35.12], [0.27, 5.65, 33.79], [2.89, 5.65, 33.79], [1.58, 3.77, 32.44], [4.19, 3.77, 32.44], [2.88, 5.65, 31.08], [0.27, 5.65, 31.08], [4.19, 3.75, 29.79], [1.58, 3.76, 29.75], [0.25, 5.65, 28.36], [2.9, 5.65, 28.32], [1.51, 3.83, 27.16], [4.21, 3.78, 27.04]], "relaxed_positions_A": [[3.49, 3.61, 6.98], [3.49, 0.15, 6.98], [2.73, 5.64, 7.58], [0.54, 1.88, 7.59], [5.1, 0.13, 7.95], [5.1, 3.64, 7.95], [4.91, 5.64, 7.92], [2.65, 1.88, 8.1], [1.55, 4.16, 8.93], [1.55, 7.13, 8.93], [4.23, 3.37, 9.63], [4.23, 0.38, 9.64], [0.14, 5.64, 10.23], [2.04, 1.88, 10.4], [2.59, 0.02, 10.62], [2.59, 3.74, 10.62], [3.14, 5.64, 10.76], [5.13, 1.88, 11.04], [1.02, 4.18, 11.75], [1.02, 7.11, 11.75], [3.62, 3.35, 12.31], [3.62, 0.41, 12.31], [2.52, 5.64, 13.03], [0.56, 1.88, 13.21], [0.0, 0.0, 13.41], [0.0, 3.76, 13.41], [4.67, 5.64, 13.61], [2.71, 1.88, 13.79], [1.61, 4.17, 14.51], [1.61, 7.12, 14.51], [4.22, 3.35, 15.08], [4.22, 0.41, 15.08], [0.1, 5.64, 15.8], [2.06, 1.88, 15.98], [2.61, 0.0, 16.17], [2.61, 3.76, 16.17], [3.17, 5.64, 16.37], [5.13, 1.88, 16.55], [1.01, 4.17, 17.27], [1.01, 7.12, 17.27], [3.62, 3.35, 17.84], [3.62, 0.41, 17.84], [2.52, 5.64, 18.56], [0.56, 1.88, 18.74], [0.0, 0.0, 18.94], [0.0, 3.76, 18.94], [4.67, 5.64, 19.13], [2.71, 1.88, 19.31], [1.61, 4.17, 20.03], [1.61, 7.12, 20.03], [4.22, 3.35, 20.6], [4.22, 0.41, 20.6], [0.1, 5.64, 21.33], [2.08, 1.88, 21.52], [2.62, 0.0, 21.69], [2.62, 3.76, 21.69], [3.16, 5.64, 21.87], [5.14, 1.88, 22.09], [1.01, 4.15, 22.77], [1.01, 7.14, 22.77], [3.64, 3.36, 23.38], [3.64, 0.4, 23.38], [2.59, 5.64, 24.03], [0.51, 1.88, 24.3], [5.24, 7.49, 24.5], [5.24, 3.79, 24.5], [4.71, 5.64, 24.58], [2.69, 1.88, 24.79], [1.76, 4.0, 25.36], [1.76, 7.29, 25.36], [0.31, 1.88, 39.11], [2.85, 1.88, 39.11], [1.58, 0.0, 37.96], [4.19, 0.0, 37.81], [2.89, 1.88, 36.48], [0.27, 1.88, 36.48], [4.19, 0.0, 35.18], [1.58, 0.0, 35.13], [0.27, 1.88, 33.8], [2.89, 1.88, 33.8], [1.58, 0.0, 32.44], [4.19, 0.0, 32.44], [2.87, 1.88, 31.1], [0.26, 1.88, 31.08], [4.17, 0.03, 29.78], [1.58, 0.02, 29.75], [0.2, 1.88, 28.33], [2.81, 1.88, 28.12], [1.52, 7.45, 27.13], [4.21, 7.48, 27.06], [0.31, 5.64, 39.11], [2.85, 5.64, 39.11], [1.58, 3.76, 37.96], [4.19, 3.77, 37.81], [2.89, 5.65, 36.48], [0.27, 5.64, 36.48], [4.19, 3.76, 35.18], [1.58, 3.77, 35.13], [0.27, 5.65, 33.8], [2.89, 5.64, 33.8], [1.58, 3.76, 32.44], [4.19, 3.77, 32.44], [2.88, 5.65, 31.09], [0.26, 5.65, 31.08], [4.18, 3.74, 29.78], [1.58, 3.74, 29.75], [0.25, 5.65, 28.38], [2.87, 5.65, 28.36], [1.52, 3.84, 27.13], [4.21, 3.82, 27.06]], "largest_force_eV_per_A": 0.055}, "run_times": ["structure search with the learned potential PET-MAD and D3 (110 atoms): 252 s on 16 vCPUs (Intel Xeon).", "r²SCAN+rVV10 potentials and edges of a bulk crystal in our DFT code (20 atoms): 12 s on 16 vCPUs (AMD EPYC).", "HSE06 band edges of a bulk crystal in our DFT code (20 atoms): 19 s on 16 vCPUs (AMD EPYC).", "r²SCAN+rVV10 relaxation of a slab in our DFT code, 6 runs (40 to 110 atoms): 45 to 4,049 s each on 16 vCPUs (AMD EPYC, Intel Xeon).", "r²SCAN+rVV10 single point of a slab in our DFT code, 2 runs (110 atoms): 318 to 596 s each on 60 vCPUs (Intel Xeon).", "r²SCAN+rVV10 single point of a slab in our DFT code, 3 runs (40 to 70 atoms): 28 to 100 s each on 16 vCPUs (AMD EPYC)."]}